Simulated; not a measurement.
{"property": "segregation of a dopant, solute or vacancy to a planar fault", "host": "Ag", "host_structure": "fcc", "fault": "top of the slip by 1/6[1 1 -2] on (1 1 1)", "guest": "Ca on a site of Ag", "series": ["Guests on sites of Ag at the top of the slip by 1/6[1 1 -2] on (1 1 1) in fcc Ag"], "definition": "A segregation energy is that of the cell with the guest at a site, less that with it at the reference, 10.7 Å from the fault's middle. A negative one means that the fault binds the guest. The crystal has slipped by 0.52 of the vector, where its energy is highest, so a negative one lowers the barrier to slip.", "method": "r²SCAN, with plane waves and PAW, in a fixed periodic cell of 108 sites, in which the faults lie 21 Å apart and the guest 10.1 Å from its images. The learned potential PET-MAD, which knows no charge, relaxed 15 starts, with the guest or its neighbours pushed off each site. r²SCAN relaxed every atom, from each ideal site, keeping each start's symmetry, with each atomic plane's centre held sideways. The plane waves faded out smoothly about a cutoff of 420 eV, with Gaussian smearing of 0.2 eV, and energies are taken to zero width. It was relaxed on 4×4×1 k-points, and its energy is on 6×6×2. The DFT code's search for lower electronic states ran on each final structure, on the coarser mesh, and included magnetic ones. PBEsol and RPBE repeated the main sites as single points on r²SCAN's structures, at 330 and 330 eV. The structures were scaled by 0.988 for PBEsol and 1.026 for RPBE, which brings the pure host to that functional's own volume. There is no spin–orbit coupling, and no vibration or temperature. Neighbours are listed out to 3.54 Å, or to 1.22 times the nearest one's distance if that is more.", "known_errors": "These segregation energies haven't been checked against measurements. Wider or longer cells, or denser k-meshes, moved the energies of ten substitutional solutes in nonmagnetic elemental metals by 0.005 eV (5%) on average, and at most by 0.02. Larger cells weren't tried in compounds. A search with three times the starts and no symmetry changed one of 13 cases drawn at random, none of them an interstitial, by over 0.01 eV. That was Ni in TiN, by 0.06, which can leave its site in several directions. A metal's expansion is an estimate, corrected by the finer mesh's stress and a guessed stiffness, and can differ by 0.05 Å from its relaxed structure's.", "segregation_energy_on_the_site_nearest_the_fault's_middle_eV": {"r2SCAN": -0.087, "PBEsol": -0.093, "RPBE": -0.078}, "agreement": "The methods agree on the sign. They span 0.015, or 17% of their mean size.", "sites": [{"height_ang": -1.22, "segregation_energy_eV": {"r2SCAN": -0.087, "PBEsol": -0.093, "RPBE": -0.078}, "r2SCAN": {"without_the_guest": {"neighbours_ang": "2 Ag at 2.839, 9 Ag at 2.904, 1 Ag at 3.479, 1 Ag at 3.527", "bader_charge_e": 0.0}, "neighbours_ang": "2 Ag at 2.929, 2 Ag at 2.956, 4 Ag at 2.987, 3 Ag at 3.023, 1 Ag at 3.403, 1 Ag at 3.446", "move_off_the_site_ang": 0.07, "bader_charge_e": 1.36, "segregation_on_the_coarser_mesh_eV": -0.094}}, {"height_ang": -3.59, "segregation_energy_eV": {"r2SCAN": -0.015, "PBEsol": -0.015, "RPBE": -0.015}, "r2SCAN": {"without_the_guest": {"neighbours_ang": "12 Ag at 2.903", "bader_charge_e": 0.0}, "neighbours_ang": "4 Ag at 2.966, 2 Ag at 2.971, 2 Ag at 2.988, 3 Ag at 2.995, 1 Ag at 3.000", "move_off_the_site_ang": 0.02, "bader_charge_e": 1.35, "segregation_on_the_coarser_mesh_eV": -0.019}}, {"height_ang": -5.96, "segregation_energy_eV": {"r2SCAN": -0.001}, "r2SCAN": {"without_the_guest": {"neighbours_ang": "12 Ag at 2.903", "bader_charge_e": 0.0}, "neighbours_ang": "6 Ag at 2.968, 6 Ag at 2.989", "move_off_the_site_ang": 0.0, "bader_charge_e": 1.35, "segregation_on_the_coarser_mesh_eV": 0.0}}, {"height_ang": -8.33, "segregation_energy_eV": {"r2SCAN": 0.0}, "r2SCAN": {"without_the_guest": {"neighbours_ang": "12 Ag at 2.903", "bader_charge_e": 0.0}, "neighbours_ang": "6 Ag at 2.968, 6 Ag at 2.989", "move_off_the_site_ang": 0.0, "bader_charge_e": 1.35, "segregation_on_the_coarser_mesh_eV": 0.001}}, {"height_ang": -10.7, "role": "the reference", "stands_at_eV": 0.0, "r2SCAN": {"without_the_guest": {"neighbours_ang": "12 Ag at 2.903", "bader_charge_e": 0.0}, "neighbours_ang": "6 Ag at 2.968, 6 Ag at 2.988", "move_off_the_site_ang": 0.0, "bader_charge_e": 1.35}}], "change_in_the_fault's_energy_for_each_percent_of_those_sites_mJ_per_m2": {"about": "It's an estimate for dilute guests spread at random, with no segregation. One part sums the energies on the 6 atomic planes of Ag nearest the fault, and is uncertain by about 0.7, from the reference alone. The other is from the fault's own stress, as each per cent changes the lattice by +0.197%, taken as alike along all axes.", "r2SCAN": -3.1, "its_parts": {"from_the_sites": -4.5, "from_the_lattice": 1.4}}, "relaxation_volume_at_the_reference_from_the_cell's_pressure_r2SCAN_ang3": 10.3, "clean_fault_r2SCAN": {"energy_mJ_per_m2": 103, "expansion_along_the_normal_ang": 0.07, "volume_for_each_site_ang3": 17.36}, "perfect_crystal_r2SCAN": {"space_group": "Fm-3m (225)", "unstrained_cell_to_which_the_indices_refer": {"a_ang": 4.105, "b_ang": 4.105, "c_ang": 4.105, "alpha": 90.0, "beta": 90.0, "gamma": 90.0}, "bulk_modulus_at_fixed_shape_and_sites_GPa": 103}, "structures_r2SCAN": {"about": "The atoms are those nearest the guest, in Å from it, with z along the fault's normal.", "cell_ang": [[8.708, -5.028, 0.0], [0.0, 10.055, 0.0], [0.755, 0.436, 21.407]], "at_a_height_of_-1.22_ang": ["Ca 0.000 0.000 0.000", "Ag 0.790 -1.295 2.505", "Ag -0.727 1.332 2.505", "Ag 1.493 -2.551 -0.035", "Ag -1.463 2.568 -0.035", "Ag -1.508 -2.577 -0.080", "Ag -2.986 -0.018 -0.080", "Ag 1.491 2.588 -0.084", "Ag 2.987 -0.003 -0.084", "Ag 1.485 -0.856 -2.490", "Ag 0.001 1.714 -2.490", "Ag -1.483 -0.856 -2.492", "Ag -2.122 -1.225 2.362", "Ag 2.178 1.258 2.355", "Ag 0.006 -3.320 -2.423", "Ag -2.872 1.665 -2.423", "Ag 2.881 1.663 -2.440", "Ag -0.684 -3.745 2.381", "Ag -3.585 1.280 2.381", "Ag 3.651 -1.242 2.381", "Ag 0.750 3.783 2.381", "Ag -0.701 -0.405 4.785", "Ag 2.222 -3.781 2.404", "Ag -2.163 3.814 2.404", "Ag 0.005 -5.016 -0.064", "Ag -4.341 2.512 -0.064", "Ag 4.345 2.509 -0.072", "Ag 2.923 -3.352 -2.445", "Ag -1.441 4.208 -2.445", "Ag -4.373 -0.850 -2.459"], "at_the_reference": ["Ca 0.000 0.000 0.000", "Ag 1.484 2.570 0.000", "Ag 2.968 0.000 0.000", "Ag -1.484 -2.570 0.000", "Ag -2.968 0.000 0.000", "Ag 1.484 -2.571 0.000", "Ag -1.484 2.571 0.000", "Ag 0.000 -1.721 2.443", "Ag 1.490 -0.861 -2.443", "Ag -1.490 0.861 2.443", "Ag 0.000 1.721 -2.443", "Ag 1.491 0.861 2.443", "Ag -1.491 -0.861 -2.443", "Ag 2.880 1.663 -2.367", "Ag -2.880 -1.663 2.367", "Ag 0.000 -3.326 -2.367", "Ag 2.880 -1.663 2.367", "Ag -2.880 1.663 -2.367", "Ag 0.000 3.326 2.367", "Ag 4.354 2.514 0.000", "Ag 0.000 5.028 0.000", "Ag -4.354 2.514 0.000", "Ag 2.921 3.359 2.386", "Ag -4.369 -0.850 -2.386", "Ag 4.369 0.850 2.386", "Ag -2.921 -3.359 -2.386", "Ag 1.448 -4.210 2.387", "Ag 2.922 -3.359 -2.387", "Ag -2.922 3.359 2.387", "Ag -1.448 4.210 -2.387"]}, "run_times": ["r²SCAN relaxation of the perfect crystal, in the DFT code (1 atoms): 11 s on 8 vCPUs (AMD EPYC).", "r²SCAN single points of the perfect crystal, in the DFT code (9 atoms): 43 s on 8 vCPUs (AMD EPYC).", "r²SCAN relaxations and single points along a slip, in the DFT code, 2 runs (9 atoms): 97 to 761 s each on 16 vCPUs (AMD EPYC).", "a search of a guest's sites and forms on the learned potential PET-MAD (108 atoms): 46 s on 16 vCPUs (AMD EPYC).", "r²SCAN runs of the wide cell without a guest, in the DFT code, 2 runs (108 atoms): 70 to 490 s each on 16 vCPUs (AMD EPYC, Intel Xeon).", "r²SCAN relaxation and single point of a guest at one site, in the DFT code, 5 runs (108 atoms): 951 to 7,323 s each on 16 vCPUs (AMD EPYC, AMD EPYC 9755, Intel Xeon).", "PBEsol search for the perfect crystal's volume, in the DFT code (1 atoms): 5 s on 8 vCPUs (AMD EPYC).", "PBEsol single points on r²SCAN's structures, in the DFT code, 3 runs (108 atoms): 519 to 942 s each on 16 vCPUs (AMD EPYC, Intel Xeon, Intel Xeon Platinum 8375C).", "RPBE search for the perfect crystal's volume, in the DFT code (1 atoms): 6 s on 8 vCPUs (AMD EPYC).", "RPBE single points on r²SCAN's structures, in the DFT code, 3 runs (108 atoms): 306 to 512 s each on 16 vCPUs (AMD EPYC, Intel Xeon, Intel Xeon 6975P-C)."]}